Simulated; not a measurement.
{"series": "Selective deposition: MoO₂Cl₂ [dichlorodioxomolybdenum] on a layer of each inhibitor on bare CoSi₂(111), ending in a Si–Co–Si trilayer", "what_changes": "the inhibitor", "about": "These values are gathered from the members' own records, and the series may have further members that aren't given here. A pair of members is compared in the methods that have both. The methods disagree on it if two put it in opposite orders, each by more than any stated margin, and it's otherwise too close to tell if one is within that margin. Signs are counted likewise. A percentage is null where the mean size is within the margin. Agreement between methods doesn't show that they're right.", "quantities": [{"quantity": "the energy of the fastest reaction's top on the full layer, from the reactants, in eV", "methods_and_checks": ["Plane-wave PAW DFT on slabs in the DFT code. Learned potentials proposed the structures, r²SCAN+rVV10 converged them, and any other method is a single point on those. Energies have no zero-point terms. Each member has the fastest of its searched reactions, by transition-state theory at 250 °C and 10 Pa, so the sort can change along the series. A product can fall back until its by-product leaves, or until a further step uses it up, which is assumed to take a second. An H atom that splits off an arriving molecule on a metal is assumed not to return. The layer is one packing in a small periodic cell, on an ideal slab, and a missing molecule repeats in every cell. A real layer has a range of gaps, and boundaries and dirt, and can spread aside to make room. A co-reactant can also change it, as by hydrolysing a silane's remaining ligands. So these numbers don't say whether a real film grows. No barrier in a layer has been checked against a measurement. Forty cases on layers were searched again, from another seed and with twice the effort. In r²SCAN+rVV10, 76 bound states moved by 0.06 eV on average (5% of the binding), and three were lower by 0.2 to 0.9 eV. 126 reactions' tops moved by 0.15 eV (13% of their mean distance from the gas's level): 12 were lower by 0.2 to 1.3 eV, and 14 higher by 0.2 to 1.0. So the fastest rate at 250 °C moved over a hundredfold on 17 of 75 faces. Both searches share their potentials and their rules for sites, and can miss the same path. These are calculated steps on ideal slabs, and no forecast of whether or where a film grows, even where the methods agree. A rule that we built on such steps called 22 of 50 published cases of selective deposition rightly (44%), where always saying “no selectivity” gets 25."], "members": [{"member": "SiMe₃(NMe₂) [(dimethylamino)trimethylsilane]", "note": "MoO₂Cl₂ → MoO₂Cl* + Cl*. Its top is a constrained structure, and no saddle. Somewhere on its path inhibitors have moved across the face, with no barrier calculated for that. Somewhere on its path other bonds changed too, or an inhibitor was pushed up.", "r²SCAN+rVV10": -0.13, "rev-vdW-DF2": 0.17, "optB88-vdW": 0.02}]}, {"quantity": "the whole precursor's adsorption energy on the layer with one molecule missing, in eV", "methods_and_checks": ["Plane-wave PAW DFT on slabs in the DFT code. Learned potentials proposed the structures, r²SCAN+rVV10 converged them, and any other method is a single point on those. Energies have no zero-point terms. Each member has the fastest of its searched reactions, by transition-state theory at 250 °C and 10 Pa, so the sort can change along the series. A product can fall back until its by-product leaves, or until a further step uses it up, which is assumed to take a second. An H atom that splits off an arriving molecule on a metal is assumed not to return. The layer is one packing in a small periodic cell, on an ideal slab, and a missing molecule repeats in every cell. A real layer has a range of gaps, and boundaries and dirt, and can spread aside to make room. A co-reactant can also change it, as by hydrolysing a silane's remaining ligands. So these numbers don't say whether a real film grows. No barrier in a layer has been checked against a measurement. Forty cases on layers were searched again, from another seed and with twice the effort. In r²SCAN+rVV10, 76 bound states moved by 0.06 eV on average (5% of the binding), and three were lower by 0.2 to 0.9 eV. 126 reactions' tops moved by 0.15 eV (13% of their mean distance from the gas's level): 12 were lower by 0.2 to 1.3 eV, and 14 higher by 0.2 to 1.0. So the fastest rate at 250 °C moved over a hundredfold on 17 of 75 faces. Both searches share their potentials and their rules for sites, and can miss the same path. These are calculated steps on ideal slabs, and no forecast of whether or where a film grows, even where the methods agree. A rule that we built on such steps called 22 of 50 published cases of selective deposition rightly (44%), where always saying “no selectivity” gets 25."], "members": [{"member": "SiMe₃(NMe₂) [(dimethylamino)trimethylsilane]", "r²SCAN+rVV10": -2.81, "rev-vdW-DF2": -2.28, "optB88-vdW": -2.37}]}, {"quantity": "the energy of the fastest reaction's top on the layer with one molecule missing, from the reactants, in eV", "methods_and_checks": ["Plane-wave PAW DFT on slabs in the DFT code. Learned potentials proposed the structures, r²SCAN+rVV10 converged them, and any other method is a single point on those. Energies have no zero-point terms. Each member has the fastest of its searched reactions, by transition-state theory at 250 °C and 10 Pa, so the sort can change along the series. A product can fall back until its by-product leaves, or until a further step uses it up, which is assumed to take a second. An H atom that splits off an arriving molecule on a metal is assumed not to return. The layer is one packing in a small periodic cell, on an ideal slab, and a missing molecule repeats in every cell. A real layer has a range of gaps, and boundaries and dirt, and can spread aside to make room. A co-reactant can also change it, as by hydrolysing a silane's remaining ligands. So these numbers don't say whether a real film grows. No barrier in a layer has been checked against a measurement. Forty cases on layers were searched again, from another seed and with twice the effort. In r²SCAN+rVV10, 76 bound states moved by 0.06 eV on average (5% of the binding), and three were lower by 0.2 to 0.9 eV. 126 reactions' tops moved by 0.15 eV (13% of their mean distance from the gas's level): 12 were lower by 0.2 to 1.3 eV, and 14 higher by 0.2 to 1.0. So the fastest rate at 250 °C moved over a hundredfold on 17 of 75 faces. Both searches share their potentials and their rules for sites, and can miss the same path. These are calculated steps on ideal slabs, and no forecast of whether or where a film grows, even where the methods agree. A rule that we built on such steps called 22 of 50 published cases of selective deposition rightly (44%), where always saying “no selectivity” gets 25."], "members": [{"member": "SiMe₃(NMe₂) [(dimethylamino)trimethylsilane]", "note": "MoO₂Cl₂ → MoO₂Cl* + Cl*. Its top is a constrained structure, and no saddle. Somewhere on its path other bonds changed too, or an inhibitor was pushed up.", "r²SCAN+rVV10": -3.02, "rev-vdW-DF2": -2.31, "optB88-vdW": -2.42}]}, {"quantity": "the whole precursor's adsorption energy on the full layer, in eV", "methods_and_checks": ["Plane-wave PAW DFT on slabs in the DFT code. Learned potentials proposed the structures, r²SCAN+rVV10 converged them, and any other method is a single point on those. Energies have no zero-point terms. Each member has the fastest of its searched reactions, by transition-state theory at 250 °C and 10 Pa, so the sort can change along the series. A product can fall back until its by-product leaves, or until a further step uses it up, which is assumed to take a second. An H atom that splits off an arriving molecule on a metal is assumed not to return. The layer is one packing in a small periodic cell, on an ideal slab, and a missing molecule repeats in every cell. A real layer has a range of gaps, and boundaries and dirt, and can spread aside to make room. A co-reactant can also change it, as by hydrolysing a silane's remaining ligands. So these numbers don't say whether a real film grows. No barrier in a layer has been checked against a measurement. Forty cases on layers were searched again, from another seed and with twice the effort. In r²SCAN+rVV10, 76 bound states moved by 0.06 eV on average (5% of the binding), and three were lower by 0.2 to 0.9 eV. 126 reactions' tops moved by 0.15 eV (13% of their mean distance from the gas's level): 12 were lower by 0.2 to 1.3 eV, and 14 higher by 0.2 to 1.0. So the fastest rate at 250 °C moved over a hundredfold on 17 of 75 faces. Both searches share their potentials and their rules for sites, and can miss the same path. These are calculated steps on ideal slabs, and no forecast of whether or where a film grows, even where the methods agree. A rule that we built on such steps called 22 of 50 published cases of selective deposition rightly (44%), where always saying “no selectivity” gets 25."], "members": [{"member": "SiMe₃(NMe₂) [(dimethylamino)trimethylsilane]", "note": "It binds more strongly beyond a barrier to its entry.", "r²SCAN+rVV10": -0.48, "rev-vdW-DF2": -0.48, "optB88-vdW": -0.66}]}]}